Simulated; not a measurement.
{"step": "CH3* → CH2* + H*", "face": "Al₃Sc(111)", "method": "r²SCAN+rVV10 single points in two plane-wave PAW programs, our DFT code and VASP 6.6.1 (at 600 eV, mostly on its GW or hard potentials, with real-space projectors and from a rough start in RPBE), on a saddle and the minima on its two sides, as rev-vdW-DF2 made them from a learned potential's path. They share the slab of 64 atoms, the k-mesh and the smearing. Both values are without spin, so that they can be compared. rev-vdW-DF2 found no moment at the saddle, though r²SCAN may have a lower, magnetic state. The minima needn't be the lowest states of the reactants and products, and a star marks what is adsorbed. This tests the programs, and says nothing of the functional's own error.", "bonded": {"before": "C to 1 Al and 1 Sc; H to 1 Sc", "top": "C to 2 Al and 1 Sc; H to 1 Al and 1 Sc", "after": "C to 2 Al and 1 Sc; H to 2 Al and 1 Sc; H to 1 Sc"}, "top_above_the_minimum_before_it_eV": {"our DFT code": 1.016, "VASP": 1.012, "difference": "0.004 eV, 0.4% of their mean size"}, "top_above_the_minimum_after_it_eV": {"our DFT code": 1.323, "VASP": 1.325, "difference": "0.002 eV, 0.2% of their mean size"}, "run_times": ["r²SCAN+rVV10 single point on a slab in our DFT code, with a search for lower electronic states, 3 runs (68 atoms): 79 to 111 s each on 16 vCPUs (AMD EPYC)."]}